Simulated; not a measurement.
{"material": "Fm-3m ZrB₁₂(110) on Ima2 Ca₂Al₂O₅(010)", "family": "metals on semiconductors and insulators", "design": {"substrate": "Ca2Al2O5", "film": "ZrB12", "fit": 1}, "method": "One abrupt interface between two stoichiometric slabs in vacuum, at 0 K, with the film strained to the substrate. Indices are on the axes of each space group's standard setting. Each crystal was relaxed beforehand in r²SCAN+rVV10 in VASP. The learned potential PET-MAD ranked its faces and endings, and with D3 chose the arrangement, and but for magnetic metals and some other magnets set the film's thinning and inner displacements and each slab's far face, which DFT holds as they are. r²SCAN+rVV10 in our DFT code (PAW, 480 eV, dipole correction) relaxed up to 6 Å on each side of the interface, and the same atoms of each slab alone, for up to three pairs of endings. The values are those of the pair with the highest work of separation less the cost of its two cuts, which is the potential's less what the bare slabs gain in DFT. Band edges are those of the unstrained bulk crystals in HSE06, plus any spin–orbit shift from r²SCAN in VASP, lined up by the atoms' potentials in each slab's middle, and followed to the interface along any field there.", "check_against_measurements": {"summary": "The barriers were compared with published measurements on 249 pairs, whatever face was measured and with a pair's two barriers related by its measured gap, and were 0.45 eV off for electrons and 0.53 for holes (root mean square), with the largest misses on wide gaps. Their differences between two substrates under one metal beat predicting none, though for electrons only narrowly without the gaps of over 5 eV, but those between two metals on one substrate didn't: they were 0.44 eV off against 0.38, though 70% of those measured at 0.2 eV or more had the right sign. The works were compared with those of 62 pairs, mostly from liquid drops on ceramics or glass and then raised by 28% (the median by which the solid metals' calculated surface energies exceed their liquids' measured surface tensions), and were 0.76 J/m² too high on average, most of all on nitrides, SiC and diamond, and their differences were worse than predicting none (1.04 against 0.54 J/m²). The dipole is unchecked. Where two metals' barriers were calculated to differ by 0.65 eV or more, the measured difference was typically a third of that, so a ranking of metals is the calculation's, and may not hold in real contacts. The 25 electron barriers that were calculated at 0.6 eV or less, with 1.5 eV or more for holes, were 0.5 eV too low on average. About a fifth of the library was added after this comparison: most of its magnets, ordered alloys and semimetals, every crystal of over 24 atoms, and those with Pr, Nd or a noble gas. Eleven electron barriers with those metals, seven of them Cr's, were then 0.77 eV off, or 0.43 without Cr on BN, which was 2.2 eV too low. Three more were stopped unfinished.", "properties": {"electron barrier": {"bar": "missed, with an error in a change of substrate of 0.63 eV, against a bar of 0.40 and 1.31 for predicting no change", "least_change_taken_as_resolved": "0.65 eV"}, "hole barrier": {"bar": "missed, with an error in a change of substrate of 0.80 eV, against a bar of 0.40 and 1.71 for predicting no change", "least_change_taken_as_resolved": "0.8 eV"}}, "failed": {"a barrier's change between two metals on one substrate": "an error of 0.44 eV, against a bar of 0.40 and 0.38 for predicting no change", "work of separation": "an error in a change of 1.04 J/m², against a bar of 0.45 and 0.54 for predicting no change"}}, "known_limit": "Against measurements of liquid metals on crystals with a gap, this method's works of separation did worse than predicting no change. They are those of ideal, clean faces, and can be many times the measured ones, above all on diamond, SiC and nitrides. Our DFT code often warns that a k-mesh, which is shifted off Γ, lacks the crystal's symmetry. For 107 bulk crystals with that warning, the HSE06 gaps were within 0.1 eV of VASP's. Its effect on the slabs is untested.", "warnings": ["Nothing tests how far the two crystals would react in time, or whether this interface could be grown. Other faces, endings or oxygen contents can give very different values."], "caution": "Some of these results are doubtful; see the notes after them.", "substrate": {"formula": "Ca2Al2O5", "space_group": "Ima2", "lattice_lengths_A": [14.377, 5.391, 5.214], "face": "(010)", "cells_in_the_ending": 1, "outer_planes_before_relaxing": "O₂, O at 0.6 Å, Ca₂AlO₂ at 1.1 Å, Ca₂Al₂O₂ at 1.5 Å (the cut goes through a plane of O₄, and leaves it partly filled, with O₂)", "on_the_relaxed_bare_face": "each element's outermost atom lies at a depth of 0.0 Å for O, 0.7 Å for Al and 0.8 Å for Ca", "hse06_gap_eV": 5.29, "r2scan_rvv10_gap_without_spin_orbit_coupling_eV": 4.25, "spin_orbit_coupling_included": false, "bare_ionisation_energy_eV": 7.15, "bare_electron_affinity_eV": 1.86}, "film": {"formula": "ZrB12", "space_group": "Fm-3m", "lattice_lengths_A": [7.388, 7.388, 7.388], "face": "(110)", "cells_in_the_ending": 1, "outer_planes_before_relaxing": "B₅, B₅ at 0.9 Å, ZrB₂ at 1.8 Å, B₅ at 2.6 Å", "on_the_relaxed_bare_face": "each element's outermost atom lies at a depth of 0.0 Å for B and 1.7 Å for Zr", "note": "The lattice lengths are the unstrained crystal's, and the bare levels the strained film's.", "bare_work_function_eV": 5.23}, "fit": "2 cells of ZrB₁₂(110) on 1 of Ca₂Al₂O₅(010), with [1-10] along [001], in 75.0 Å² and 230 atoms; the film is strained by −0.2% and −2.7% in the plane and +0.6% along its normal", "values": {"electron_barrier_eV": 1.56, "hole_barrier_eV": 3.72, "work_of_separation_J_per_m2": 2.44, "shortest_distance_across_A": 1.43, "interface_dipole_eV": 1.8}, "standard_errors": {}, "definitions": {"electron_barrier_eV": "The substrate's conduction edge less the Fermi level.", "hole_barrier_eV": "The Fermi level less the substrate's valence edge.", "work_of_separation_J_per_m2": "The energy to part the interface into two relaxed slabs, with the film still strained.", "shortest_distance_across_A": "The shortest distance between an atom of the substrate and one of the film.", "interface_dipole_eV": "How far joining raises the film's levels against the substrate's, from where a common vacuum level puts them."}, "search": ["the learned potential PET-MAD, with D3's dispersion, relaxed 30 placings of 3 pairs of endings, and has a work of separation of 2.56 J/m² for this one", "Ca₂Al₂O₅ ends, before relaxing and in one cell of its face, in O₂, O at 0.6 Å, Ca₂AlO₂ at 1.1 Å, Ca₂Al₂O₂ at 1.5 Å (the cut goes through a plane of O₄, and leaves it partly filled, with O₂)", "ZrB₁₂ ends, before relaxing and in one cell of its face, in B₅, B₅ at 0.9 Å, ZrB₂ at 1.8 Å, B₅ at 2.6 Å"], "other_endings": ["in the same DFT with ZrB₁₂ ending in ZrB₂, B₅ at 0.9 Å, B₅ at 1.7 Å, ZrB₂ at 2.6 Å, which ranks 0.47 J/m² behind: electron barrier 2.45 eV, hole barrier 2.84 eV, dipole −0.29 eV and work of separation 2.14 J/m², with a bare work function of 4.02 eV for ZrB₁₂ and B–O nearest across (its joined cell's furthest atom, of Ca, moved 0.93 Å)", "in the same DFT with ZrB₁₂ ending in B₅, ZrB₂ at 0.9 Å, B₅ at 1.8 Å, B₅ at 2.6 Å, which ranks 0.85 J/m² behind: electron barrier 1.96 eV, hole barrier 3.33 eV, dipole +1.40 eV and work of separation 1.84 J/m², with a bare work function of 5.22 eV for ZrB₁₂ and B–O nearest across (its joined cell's furthest atom, of O, moved 1.10 Å; less sure, for the start of a reaction or of mixing)"], "bonding": "shortest distance across 1.43 Å (B–O, the film's atom first); contacts within 1.17 times their covalent radii and 0.7 Å of both atoms' shortest: B–O 5.3 per nm² at 1.43–1.63 Å, B–Al 2.7 per nm² at 2.26–2.39 Å, B–Ca 6.7 per nm² at 2.64–2.96 Å", "structure": {"cell_A": [[5.214, 0.0, 0.0], [0.0, 14.377, 0.0], [0.0, 0.0, 43.2]], "symbols": "O O O Al O O Ca Ca Al Al Ca Ca O O Al O O O O O O Al O O Ca Ca Al Al Ca Ca O O Al O O O O O O Al O O Ca Ca Al Al Ca Ca O O Al O O O O O O Al O O Ca Ca Al Al Ca Ca O O Al O O O O O O Al O O Ca Ca Al Al Ca Ca O O Al O O O O O O Al O O Ca Ca Al Al Ca Ca O O Al O O O O O O Al O O Ca Ca Al Al Ca Ca O O Al O O O Zr B B B B B B B B B B B B Zr B B B B B B B B B B B B Zr B B B B B B B B B B B B Zr B B B B B B B B B B B B Zr B B B B B B B B B B B B Zr B B B B B B B B B B B B Zr B B B B B B B B B B B B Zr B B B B B B B B B B B B", "substrate_atoms": 126, "positions_from_the_learned_potential_A": [[1.18, 7.24, 7.04], [1.18, 14.33, 7.04], [0.65, 10.78, 7.38], [2.28, 10.78, 7.81], [2.86, 2.01, 7.78], [2.86, 5.18, 7.77], [5.21, 1.57, 7.91], [5.21, 5.62, 7.9], [2.47, 0.21, 8.2], [2.47, 6.98, 8.2], [5.21, 12.74, 8.12], [5.21, 8.82, 8.12], [2.88, 12.31, 8.31], [2.88, 9.24, 8.31], [2.48, 3.6, 8.44], [0.7, 3.6, 8.78], [1.39, 6.95, 9.61], [1.39, 0.23, 9.61], [3.99, 0.14, 9.3], [3.99, 7.04, 9.3], [3.28, 3.6, 10.03], [5.03, 3.6, 10.36], [0.16, 9.21, 10.47], [0.16, 12.36, 10.47], [2.64, 8.73, 10.62], [2.64, 12.84, 10.62], [0.06, 7.2, 10.8], [0.06, 14.37, 10.8], [2.65, 5.6, 10.96], [2.65, 1.59, 10.96], [0.1, 5.14, 11.11], [0.1, 2.05, 11.11], [5.03, 10.78, 11.17], [3.26, 10.78, 11.51], [3.93, 14.23, 12.08], [3.93, 7.34, 12.08], [1.33, 7.34, 12.2], [1.33, 14.23, 12.2], [0.65, 10.78, 12.75], [2.4, 10.78, 13.08], [2.73, 2.03, 13.19], [2.73, 5.16, 13.19], [0.02, 1.54, 13.36], [0.02, 5.64, 13.36], [2.66, 14.38, 13.49], [2.66, 7.19, 13.49], [0.02, 12.83, 13.61], [0.02, 8.73, 13.61], [2.73, 12.35, 13.78], [2.73, 9.22, 13.78], [2.4, 3.59, 13.89], [0.65, 3.59, 14.22], [1.35, 7.04, 14.82], [1.35, 0.15, 14.82], [3.95, 0.15, 14.85], [3.95, 7.04, 14.85], [3.25, 3.59, 15.45], [5.01, 3.59, 15.78], [0.13, 9.22, 15.89], [0.13, 12.35, 15.89], [2.62, 8.73, 16.05], [2.62, 12.83, 16.05], [0.05, 7.19, 16.18], [0.05, 14.38, 16.18], [2.62, 5.64, 16.31], [2.62, 1.54, 16.31], [0.13, 5.16, 16.48], [0.13, 2.03, 16.48], [5.01, 10.78, 16.58], [3.25, 10.78, 16.91], [3.95, 14.23, 17.52], [3.95, 7.33, 17.52], [1.35, 7.33, 17.54], [1.35, 14.23, 17.54], [0.65, 10.78, 18.14], [2.4, 10.78, 18.48], [2.73, 2.03, 18.58], [2.73, 5.16, 18.58], [0.02, 1.54, 18.75], [0.02, 5.64, 18.75], [2.66, 14.38, 18.88], [2.66, 7.19, 18.88], [0.02, 12.83, 19.0], [0.02, 8.73, 19.0], [2.73, 12.35, 19.17], [2.73, 9.22, 19.17], [2.4, 3.59, 19.28], [0.65, 3.59, 19.61], [1.34, 7.01, 20.2], [1.34, 0.16, 20.19], [3.93, 0.17, 20.33], [3.94, 7.02, 20.29], [3.28, 3.59, 20.82], [5.03, 3.58, 21.19], [0.12, 9.22, 21.24], [0.08, 12.39, 21.27], [2.64, 8.74, 21.41], [2.64, 12.8, 21.36], [0.06, 7.18, 21.57], [0.09, 0.06, 21.58], [2.63, 5.59, 21.76], [2.65, 1.64, 21.84], [0.16, 5.1, 21.97], [0.17, 2.02, 21.92], [5.02, 10.79, 21.93], [3.26, 10.79, 22.23], [4.08, 14.37, 23.21], [4.05, 7.3, 23.01], [1.36, 7.37, 22.81], [1.43, 14.16, 22.81], [0.7, 10.8, 23.46], [2.46, 10.73, 23.82], [2.92, 2.58, 23.88], [2.71, 5.4, 24.14], [5.17, 1.83, 24.29], [0.06, 5.59, 24.26], [2.59, 14.02, 24.1], [2.57, 7.31, 24.1], [0.06, 12.74, 24.47], [0.01, 8.86, 24.44], [2.86, 12.31, 24.45], [2.85, 9.14, 24.38], [2.74, 3.86, 25.08], [0.99, 3.75, 25.71], [1.28, 7.24, 25.4], [1.45, 0.18, 25.34], [4.47, 0.14, 36.08], [1.03, 10.92, 36.09], [2.63, 10.92, 36.16], [2.29, 0.14, 35.5], [3.76, 11.99, 35.55], [0.18, 9.52, 35.7], [3.76, 9.86, 35.56], [0.18, 12.32, 35.7], [2.85, 13.16, 34.63], [1.08, 8.34, 34.82], [2.85, 8.69, 34.63], [1.08, 13.5, 34.82], [5.0, 10.92, 34.72], [2.14, 10.93, 33.55], [3.73, 0.14, 33.81], [0.21, 0.14, 33.74], [4.79, 10.92, 33.01], [1.19, 8.55, 32.95], [2.94, 13.28, 32.87], [1.19, 13.3, 32.95], [2.94, 8.57, 32.88], [0.37, 9.7, 32.05], [3.83, 12.12, 32.06], [0.37, 12.15, 32.05], [3.83, 9.73, 32.06], [2.07, 0.14, 32.01], [4.67, 0.15, 31.27], [1.25, 10.92, 31.1], [2.95, 10.92, 31.1], [2.13, 0.15, 30.31], [3.82, 12.22, 30.27], [0.36, 9.63, 30.29], [3.82, 9.63, 30.27], [0.37, 12.22, 30.28], [3.0, 13.37, 29.31], [1.2, 8.45, 29.41], [2.99, 8.5, 29.28], [1.2, 13.39, 29.39], [4.68, 10.92, 29.5], [2.08, 10.95, 28.73], [3.98, 0.21, 28.37], [0.45, 0.17, 28.2], [4.55, 10.9, 27.84], [1.37, 8.74, 27.69], [3.06, 13.49, 27.42], [1.35, 13.1, 27.67], [3.07, 8.29, 27.39], [0.51, 10.06, 26.89], [4.16, 12.36, 27.02], [0.5, 11.77, 26.91], [4.2, 9.43, 27.01], [1.73, 0.17, 26.76], [4.47, 7.33, 36.08], [1.03, 3.74, 36.09], [2.63, 3.73, 36.16], [2.29, 7.33, 35.5], [3.76, 4.8, 35.55], [0.18, 2.34, 35.7], [3.76, 2.67, 35.56], [0.18, 5.13, 35.7], [2.85, 5.97, 34.63], [1.08, 1.15, 34.82], [2.85, 1.5, 34.63], [1.08, 6.32, 34.82], [5.0, 3.73, 34.72], [2.14, 3.74, 33.55], [3.73, 7.33, 33.81], [0.21, 7.33, 33.74], [4.79, 3.74, 33.01], [1.19, 1.36, 32.95], [2.94, 6.09, 32.87], [1.19, 6.11, 32.95], [2.94, 1.38, 32.88], [0.37, 2.51, 32.05], [3.83, 4.93, 32.06], [0.37, 4.96, 32.05], [3.83, 2.54, 32.06], [2.07, 7.33, 32.01], [4.68, 7.33, 31.3], [1.24, 3.74, 31.11], [2.94, 3.73, 31.12], [2.16, 7.32, 30.31], [3.82, 4.98, 30.26], [0.38, 2.43, 30.3], [3.85, 2.48, 30.28], [0.36, 5.05, 30.32], [2.99, 6.11, 29.31], [1.23, 1.3, 29.38], [3.03, 1.32, 29.36], [1.2, 6.19, 29.43], [4.77, 3.74, 29.5], [2.19, 3.71, 28.71], [3.99, 7.26, 28.4], [0.45, 7.3, 28.24], [4.68, 3.74, 27.87], [1.31, 1.58, 27.63], [3.05, 6.17, 27.42], [1.35, 5.89, 27.71], [3.02, 1.38, 27.46], [0.42, 2.79, 26.86], [3.91, 4.78, 26.8], [0.45, 4.69, 26.89], [3.88, 2.74, 26.81], [1.67, 7.29, 26.78]], "relaxed_positions_A": [[1.18, 7.24, 7.04], [1.18, 14.33, 7.04], [0.65, 10.78, 7.38], [2.28, 10.78, 7.81], [2.86, 2.01, 7.78], [2.86, 5.18, 7.77], [5.21, 1.57, 7.91], [5.21, 5.62, 7.9], [2.47, 0.21, 8.2], [2.47, 6.98, 8.2], [5.21, 12.74, 8.12], [5.21, 8.82, 8.12], [2.88, 12.31, 8.31], [2.88, 9.24, 8.31], [2.48, 3.6, 8.44], [0.7, 3.6, 8.78], [1.39, 6.95, 9.61], [1.39, 0.23, 9.61], [3.99, 0.14, 9.3], [3.99, 7.04, 9.3], [3.28, 3.6, 10.03], [5.03, 3.6, 10.36], [0.16, 9.21, 10.47], [0.16, 12.36, 10.47], [2.64, 8.73, 10.62], [2.64, 12.84, 10.62], [0.06, 7.2, 10.8], [0.06, 14.37, 10.8], [2.65, 5.6, 10.96], [2.65, 1.59, 10.96], [0.1, 5.14, 11.11], [0.1, 2.05, 11.11], [5.03, 10.78, 11.17], [3.26, 10.78, 11.51], [3.93, 14.23, 12.08], [3.93, 7.34, 12.08], [1.33, 7.34, 12.2], [1.33, 14.23, 12.2], [0.65, 10.78, 12.75], [2.4, 10.78, 13.08], [2.73, 2.03, 13.19], [2.73, 5.16, 13.19], [0.02, 1.54, 13.36], [0.02, 5.64, 13.36], [2.66, 14.38, 13.49], [2.66, 7.19, 13.49], [0.02, 12.83, 13.61], [0.02, 8.73, 13.61], [2.73, 12.35, 13.78], [2.73, 9.22, 13.78], [2.4, 3.59, 13.89], [0.65, 3.59, 14.22], [1.35, 7.04, 14.82], [1.35, 0.15, 14.82], [3.95, 0.15, 14.85], [3.95, 7.04, 14.85], [3.25, 3.59, 15.45], [5.01, 3.59, 15.78], [0.13, 9.22, 15.89], [0.13, 12.35, 15.89], [2.62, 8.73, 16.05], [2.62, 12.83, 16.05], [0.05, 7.19, 16.18], [0.05, 14.38, 16.18], [2.62, 5.64, 16.31], [2.62, 1.54, 16.31], [0.13, 5.16, 16.48], [0.13, 2.03, 16.48], [5.01, 10.78, 16.58], [3.25, 10.78, 16.91], [3.95, 14.23, 17.52], [3.95, 7.33, 17.52], [1.35, 7.33, 17.54], [1.35, 14.23, 17.54], [0.65, 10.78, 18.14], [2.4, 10.78, 18.48], [2.73, 2.03, 18.58], [2.73, 5.16, 18.58], [0.02, 1.54, 18.75], [0.02, 5.64, 18.75], [2.66, 14.38, 18.88], [2.66, 7.19, 18.88], [0.02, 12.83, 19.0], [0.02, 8.73, 19.0], [2.73, 12.35, 19.17], [2.73, 9.22, 19.17], [2.4, 3.59, 19.28], [0.65, 3.59, 19.61], [1.33, 7.02, 20.18], [1.32, 0.15, 20.17], [3.92, 0.17, 20.33], [3.93, 7.02, 20.28], [3.29, 3.6, 20.81], [5.03, 3.58, 21.19], [0.11, 9.24, 21.22], [0.06, 12.39, 21.27], [2.64, 8.74, 21.4], [2.63, 12.8, 21.36], [0.05, 7.19, 21.57], [0.09, 0.06, 21.58], [2.62, 5.58, 21.77], [2.65, 1.65, 21.84], [0.16, 5.1, 21.96], [0.18, 2.02, 21.91], [5.0, 10.8, 21.93], [3.24, 10.78, 22.21], [4.07, 14.38, 23.22], [4.05, 7.3, 23.02], [1.36, 7.39, 22.79], [1.42, 14.17, 22.8], [0.68, 10.8, 23.47], [2.44, 10.73, 23.81], [2.93, 2.62, 23.84], [2.66, 5.41, 24.11], [5.18, 1.84, 24.3], [0.08, 5.59, 24.26], [2.58, 14.02, 24.09], [2.55, 7.31, 24.08], [0.05, 12.74, 24.51], [-0.01, 8.87, 24.48], [2.85, 12.3, 24.42], [2.84, 9.14, 24.37], [2.71, 3.87, 25.06], [0.94, 3.74, 25.67], [1.31, 7.25, 25.41], [1.49, 0.18, 25.36], [4.53, 0.13, 36.14], [1.08, 10.92, 36.16], [2.68, 10.91, 36.23], [2.34, 0.14, 35.57], [3.81, 11.98, 35.62], [0.24, 9.52, 35.77], [3.81, 9.85, 35.62], [0.23, 12.32, 35.77], [2.9, 13.16, 34.69], [1.14, 8.34, 34.88], [2.9, 8.68, 34.69], [1.14, 13.5, 34.88], [5.05, 10.92, 34.79], [2.19, 10.92, 33.61], [3.78, 0.14, 33.88], [0.26, 0.14, 33.8], [4.84, 10.92, 33.07], [1.24, 8.54, 33.01], [2.99, 13.27, 32.94], [1.24, 13.29, 33.01], [2.99, 8.57, 32.94], [0.43, 9.69, 32.12], [3.88, 12.11, 32.13], [0.43, 12.15, 32.11], [3.88, 9.73, 32.13], [2.12, 0.14, 32.07], [4.73, 0.13, 31.39], [1.34, 10.92, 31.17], [3.04, 10.92, 31.1], [2.02, 0.15, 30.35], [3.89, 12.28, 30.34], [0.43, 9.7, 30.31], [3.89, 9.55, 30.34], [0.44, 12.14, 30.3], [3.11, 13.52, 29.43], [1.28, 8.54, 29.39], [3.1, 8.32, 29.43], [1.28, 13.3, 29.39], [4.58, 10.92, 29.54], [2.17, 10.91, 28.72], [4.01, 0.2, 28.3], [0.48, 0.16, 28.21], [4.49, 10.92, 27.88], [1.32, 8.74, 27.67], [3.04, 13.44, 27.49], [1.32, 13.09, 27.66], [3.03, 8.38, 27.47], [0.45, 10.06, 26.92], [4.12, 12.32, 27.01], [0.46, 11.77, 26.93], [4.12, 9.52, 27.01], [1.72, 0.17, 26.79], [4.53, 7.32, 36.14], [1.08, 3.73, 36.16], [2.68, 3.73, 36.23], [2.34, 7.33, 35.57], [3.81, 4.8, 35.62], [0.24, 2.33, 35.77], [3.81, 2.66, 35.62], [0.23, 5.13, 35.77], [2.9, 5.97, 34.69], [1.14, 1.15, 34.88], [2.9, 1.5, 34.69], [1.14, 6.31, 34.88], [5.05, 3.73, 34.79], [2.19, 3.73, 33.61], [3.78, 7.32, 33.88], [0.26, 7.32, 33.8], [4.84, 3.73, 33.07], [1.24, 1.35, 33.01], [2.99, 6.08, 32.94], [1.24, 6.1, 33.01], [2.99, 1.38, 32.94], [0.43, 2.5, 32.12], [3.88, 4.92, 32.13], [0.43, 4.96, 32.11], [3.88, 2.54, 32.13], [2.12, 7.32, 32.07], [4.74, 7.33, 31.39], [1.35, 3.73, 31.2], [3.04, 3.73, 31.12], [2.02, 7.31, 30.35], [3.91, 5.06, 30.34], [0.46, 2.52, 30.31], [3.92, 2.4, 30.35], [0.46, 4.94, 30.32], [3.12, 6.29, 29.46], [1.31, 1.39, 29.37], [3.13, 1.17, 29.46], [1.3, 6.07, 29.39], [4.66, 3.73, 29.52], [2.28, 3.73, 28.74], [4.01, 7.26, 28.3], [0.47, 7.3, 28.23], [4.63, 3.72, 27.87], [1.3, 1.58, 27.64], [3.02, 6.1, 27.49], [1.3, 5.87, 27.67], [3.02, 1.37, 27.49], [0.38, 2.77, 26.85], [3.85, 4.76, 26.79], [0.38, 4.69, 26.87], [3.85, 2.7, 26.8], [1.65, 7.28, 26.8]], "largest_force_eV_per_A": 0.065}, "notes_on_the_results": {"warnings": ["Ca₂Al₂O₅'s bare levels, and so the dipole, are those of its partly filled plane, and may be far from a real surface's. So may the line-up, where the crystals hardly bond."]}, "run_times": ["structure search with the learned potential PET-MAD and D3 (230 atoms): 902 s on 16 vCPUs (AMD EPYC).", "r²SCAN+rVV10 potentials and edges of a bulk crystal in our DFT code (18 atoms): 8 s on 16 vCPUs (AMD EPYC).", "HSE06 band edges of a bulk crystal in our DFT code (18 atoms): 14 s on 16 vCPUs (AMD EPYC).", "r²SCAN+rVV10 relaxation of a slab in our DFT code, 7 runs (104 to 230 atoms): 107 to 866 s each on 16 vCPUs (AMD EPYC, Intel Xeon).", "r²SCAN+rVV10 single point of a slab in our DFT code, 7 runs (104 to 230 atoms): 31 to 588 s each on 16 vCPUs (AMD EPYC, Intel Xeon)."]}